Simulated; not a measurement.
{"series": "Reactions with HN(CH3)2 in the gas: protolysis, by its H–N(CH3)2, at a precursor's F", "what_changes": "the precursor, which may be a fragment of one or the product of its earlier exchanges, and may never have been made", "about": "These values are gathered from the members' own records, and the series may have further members that aren't given here. A pair of members is compared in the methods that have both. The methods disagree on it if two put it in opposite orders, each by more than any stated margin, and it's otherwise too close to tell if one is within that margin. Signs are counted likewise. A percentage is null where the mean size is within the margin. Agreement between methods doesn't show that they're right.", "quantities": [{"quantity": "the reaction's enthalpy at 298 K, in kJ/mol", "methods_and_checks": ["Single points in def2-TZVPD in PySCF, on ωB97X-D3(BJ) structures (or in a few cases ωB97X-V's) that the learned potential OrbMol-v2 proposed, with harmonic thermal terms. Each is one reaction of free molecules in the gas, which was listed by rule, and the pair may react faster in another way. Against measurements on small molecules, ωB97M-V missed three of our five marks. Its reaction enthalpies are off by 7 kJ/mol on average (8%) in 27 cases with no transition metal, which passed, and by 20 (24%) in 14 with one, which missed. Its 16 rates of abstraction are off threefold on average, which passed. Its 12 other rates are off twentyfold, and their changes between like cases by 106%, which missed. The worst are its only two of transition metals: Ti(NMe2)4 with NH3 is ten million times too slow, for no known reason, and Fe(CO)4 with H2, which changes spin, 20,000 times too fast. Its 20 activation energies are off by 7 kJ/mol (42%), which missed. In that order CCSD(T), which lacks that Ti case, is off by 6%, 16%, elevenfold, eightfold and 21%. Four more cases have no calculated rate. Nearly all the rates are of silanes and germanes, and none is of Mo, W, Ru, Rh or Ir, nor of an exchange between centres, a silylation, an addition to an oxo or a transfer of O."], "members": [{"member": "AlF3 + HN(CH3)2 → Al(N(CH3)2)F2 + HF", "note": "Its own record has doubts.", "ωB97M-V": 77.5, "PW6B95-D3(BJ)": 77.9, "PBE0-D3(BJ)": 74.0, "r²SCAN-D4": 80.4}, {"member": "GaF3 + HN(CH3)2 → Ga(N(CH3)2)F2 + HF", "note": "Its own record has doubts.", "ωB97M-V": 21.1, "PW6B95-D3(BJ)": 21.6, "PBE0-D3(BJ)": 18.3, "r²SCAN-D4": 23.6}, {"member": "HfF4 + HN(CH3)2 → Hf(N(CH3)2)F3 + HF", "note": "Its own record has doubts.", "ωB97M-V": 103.2, "PW6B95-D3(BJ)": 100.7, "PBE0-D3(BJ)": 97.5, "r²SCAN-D4": 105.7}, {"member": "InF3 + HN(CH3)2 → In(N(CH3)2)F2 + HF", "note": "Its own record has doubts.", "ωB97M-V": 28.6, "PW6B95-D3(BJ)": 28.5, "PBE0-D3(BJ)": 25.1, "r²SCAN-D4": 32.6}, {"member": "IrF6 + HN(CH3)2 → Ir(N(CH3)2)F5 + HF (IrF6 as a quartet)", "note": "Its own record has doubts.", "ωB97M-V": -191.8, "PW6B95-D3(BJ)": -185.8, "PBE0-D3(BJ)": -175.1, "r²SCAN-D4": -145.6}, {"member": "MoF5 + HN(CH3)2 → Mo(N(CH3)2)F4 + HF", "note": "Its own record has doubts.", "ωB97M-V": -49.7, "PW6B95-D3(BJ)": -56.4, "PBE0-D3(BJ)": -56.9, "r²SCAN-D4": -47.2}, {"member": "MoF6 + HN(CH3)2 → Mo(N(CH3)2)F5 + HF", "ωB97M-V": -11.0, "PW6B95-D3(BJ)": -22.0, "PBE0-D3(BJ)": -18.0, "r²SCAN-D4": -6.3}, {"member": "MoO2F2 + HN(CH3)2 → MoO2(N(CH3)2)F + HF", "ωB97M-V": 18.0, "PW6B95-D3(BJ)": 12.5, "PBE0-D3(BJ)": 9.3, "r²SCAN-D4": 18.9}, {"member": "MoOF4 + HN(CH3)2 → MoO(N(CH3)2)F3 + HF", "ωB97M-V": 8.5, "PW6B95-D3(BJ)": -0.5, "PBE0-D3(BJ)": -1.5, "r²SCAN-D4": 10.6}, {"member": "NbF5 + HN(CH3)2 → Nb(N(CH3)2)F4 + HF", "note": "Its own record has doubts.", "ωB97M-V": 42.7, "PW6B95-D3(BJ)": 37.6, "PBE0-D3(BJ)": 36.9, "r²SCAN-D4": 46.9}, {"member": "PtF6 + HN(CH3)2 → Pt(N(CH3)2)F5 + HF (PtF6 as a triplet)", "note": "Its own record has doubts.", "ωB97M-V": -329.4, "PW6B95-D3(BJ)": -318.5, "PBE0-D3(BJ)": -307.2, "r²SCAN-D4": -272.9}, {"member": "ReF6 + HN(CH3)2 → Re(N(CH3)2)F5 + HF", "note": "Its own record has doubts.", "ωB97M-V": -77.7, "PW6B95-D3(BJ)": -85.2, "PBE0-D3(BJ)": -84.2, "r²SCAN-D4": -74.7}, {"member": "RhF6 + HN(CH3)2 → Rh(N(CH3)2)F5 + HF (RhF6 as a quartet)", "note": "Its own record has doubts.", "ωB97M-V": -298.9, "PW6B95-D3(BJ)": -284.0, "PBE0-D3(BJ)": -270.1, "r²SCAN-D4": -216.0}, {"member": "RuF5 + HN(CH3)2 → Ru(N(CH3)2)F4 + HF (RuF5 as a quartet)", "note": "Its own record has doubts.", "ωB97M-V": -154.0, "PW6B95-D3(BJ)": -157.1, "PBE0-D3(BJ)": -147.5, "r²SCAN-D4": -120.9}, {"member": "RuOF4 + HN(CH3)2 → RuO(N(CH3)2)F3 + HF", "note": "Its own record has doubts.", "ωB97M-V": -101.6, "PW6B95-D3(BJ)": -112.3, "PBE0-D3(BJ)": -111.8, "r²SCAN-D4": -104.4}, {"member": "SiF4 + HN(CH3)2 → SiF3N(CH3)2 + HF", "ωB97M-V": 62.5, "PW6B95-D3(BJ)": 63.8, "PBE0-D3(BJ)": 59.7, "r²SCAN-D4": 69.1}, {"member": "TaF5 + HN(CH3)2 → Ta(N(CH3)2)F4 + HF", "note": "Its own record has doubts.", "ωB97M-V": 49.9, "PW6B95-D3(BJ)": 46.1, "PBE0-D3(BJ)": 45.3, "r²SCAN-D4": 55.3}, {"member": "TiF4 + HN(CH3)2 → Ti(N(CH3)2)F3 + HF", "ωB97M-V": 71.6, "PW6B95-D3(BJ)": 66.4, "PBE0-D3(BJ)": 65.8, "r²SCAN-D4": 73.4}, {"member": "WF6 + HN(CH3)2 → W(N(CH3)2)F5 + HF", "ωB97M-V": 19.6, "PW6B95-D3(BJ)": 10.9, "PBE0-D3(BJ)": 12.5, "r²SCAN-D4": 22.3}, {"member": "WOF4 + HN(CH3)2 → WO(N(CH3)2)F3 + HF", "ωB97M-V": 28.3, "PW6B95-D3(BJ)": 20.8, "PBE0-D3(BJ)": 18.8, "r²SCAN-D4": 30.0}, {"member": "ZrF4 + HN(CH3)2 → Zr(N(CH3)2)F3 + HF", "ωB97M-V": 102.1, "PW6B95-D3(BJ)": 98.2, "PBE0-D3(BJ)": 95.2, "r²SCAN-D4": 103.1}], "agreement": {"margin": 4.0, "all methods": {"on_each_member's_sign": {"agree": 20, "disagree": 0, "too_close_to_tell": 1}, "on_each_pair's_order": {"agree": 203, "disagree": 0, "too_close_to_tell": 7}}, "PW6B95-D3(BJ) against ωB97M-V": {"on_each_member's_sign": {"agree": 20, "disagree": 0, "too_close_to_tell": 1}, "on_each_pair's_order": {"agree": 203, "disagree": 0, "too_close_to_tell": 7}, "mean_difference": -2.68, "mean_absolute_difference_as_percent_of_the_mean_size": 6.7, "mean_absolute_difference_in_changes_between_members_as_percent_of_their_mean_size": 5.6}, "PBE0-D3(BJ) against ωB97M-V": {"on_each_member's_sign": {"agree": 20, "disagree": 0, "too_close_to_tell": 1}, "on_each_pair's_order": {"agree": 204, "disagree": 0, "too_close_to_tell": 6}, "mean_difference": -1.59, "mean_absolute_difference_as_percent_of_the_mean_size": 9.8, "mean_absolute_difference_in_changes_between_members_as_percent_of_their_mean_size": 7.8}, "r²SCAN-D4 against ωB97M-V": {"on_each_member's_sign": {"agree": 21, "disagree": 0}, "on_each_pair's_order": {"agree": 205, "disagree": 0, "too_close_to_tell": 5}, "mean_difference": 12.6, "mean_absolute_difference_as_percent_of_the_mean_size": 14.6, "mean_absolute_difference_in_changes_between_members_as_percent_of_their_mean_size": 14.5}}}, {"quantity": "the enthalpy of the fastest path's highest saddle over the free reactants at 298 K, in kJ/mol", "methods_and_checks": ["Single points in def2-TZVPD in PySCF, on ωB97X-D3(BJ) structures (or in a few cases ωB97X-V's) that the learned potential OrbMol-v2 proposed, with harmonic thermal terms. Each is one reaction of free molecules in the gas, which was listed by rule, and the pair may react faster in another way. Against measurements on small molecules, ωB97M-V missed three of our five marks. Its reaction enthalpies are off by 7 kJ/mol on average (8%) in 27 cases with no transition metal, which passed, and by 20 (24%) in 14 with one, which missed. Its 16 rates of abstraction are off threefold on average, which passed. Its 12 other rates are off twentyfold, and their changes between like cases by 106%, which missed. The worst are its only two of transition metals: Ti(NMe2)4 with NH3 is ten million times too slow, for no known reason, and Fe(CO)4 with H2, which changes spin, 20,000 times too fast. Its 20 activation energies are off by 7 kJ/mol (42%), which missed. In that order CCSD(T), which lacks that Ti case, is off by 6%, 16%, elevenfold, eightfold and 21%. Four more cases have no calculated rate. Nearly all the rates are of silanes and germanes, and none is of Mo, W, Ru, Rh or Ir, nor of an exchange between centres, a silylation, an addition to an oxo or a transfer of O."], "members": [{"member": "IrF6 + HN(CH3)2 → Ir(N(CH3)2)F5 + HF (IrF6 as a quartet)", "note": "Its own record has doubts.", "ωB97M-V": 2.2, "PW6B95-D3(BJ)": 15.7, "PBE0-D3(BJ)": 27.0, "r²SCAN-D4": 53.8}, {"member": "MoF5 + HN(CH3)2 → Mo(N(CH3)2)F4 + HF", "note": "Its own record has doubts.", "ωB97M-V": -14.7, "PW6B95-D3(BJ)": -13.6, "PBE0-D3(BJ)": -19.1, "r²SCAN-D4": -21.9}, {"member": "MoF6 + HN(CH3)2 → Mo(N(CH3)2)F5 + HF", "ωB97M-V": 47.5, "PW6B95-D3(BJ)": 44.9, "PBE0-D3(BJ)": 45.6, "r²SCAN-D4": 40.7}, {"member": "MoO2F2 + HN(CH3)2 → MoO2(N(CH3)2)F + HF", "ωB97M-V": 23.7, "PW6B95-D3(BJ)": 25.9, "PBE0-D3(BJ)": 15.4, "r²SCAN-D4": 15.0}, {"member": "MoOF4 + HN(CH3)2 → MoO(N(CH3)2)F3 + HF", "ωB97M-V": 21.2, "PW6B95-D3(BJ)": 24.1, "PBE0-D3(BJ)": 18.7, "r²SCAN-D4": 17.7}, {"member": "NbF5 + HN(CH3)2 → Nb(N(CH3)2)F4 + HF", "note": "Its own record has doubts.", "ωB97M-V": 36.9, "PW6B95-D3(BJ)": 36.1, "PBE0-D3(BJ)": 37.4, "r²SCAN-D4": 36.7}, {"member": "PtF6 + HN(CH3)2 → Pt(N(CH3)2)F5 + HF (PtF6 as a triplet)", "note": "Its own record has doubts.", "ωB97M-V": -136.9, "PW6B95-D3(BJ)": -118.8, "PBE0-D3(BJ)": -109.1, "r²SCAN-D4": -80.1}, {"member": "ReF6 + HN(CH3)2 → Re(N(CH3)2)F5 + HF", "note": "Its own record has doubts.", "ωB97M-V": 29.9, "PW6B95-D3(BJ)": 29.9, "PBE0-D3(BJ)": 26.9, "r²SCAN-D4": 20.7}, {"member": "RhF6 + HN(CH3)2 → Rh(N(CH3)2)F5 + HF (RhF6 as a quartet)", "note": "Its own record has doubts.", "ωB97M-V": -139.5, "PW6B95-D3(BJ)": -120.8, "PBE0-D3(BJ)": -106.9, "r²SCAN-D4": -56.0}, {"member": "RuF5 + HN(CH3)2 → Ru(N(CH3)2)F4 + HF (RuF5 as a quartet)", "note": "Its own record has doubts.", "ωB97M-V": -106.3, "PW6B95-D3(BJ)": -105.2, "PBE0-D3(BJ)": -108.2, "r²SCAN-D4": -115.2}, {"member": "RuOF4 + HN(CH3)2 → RuO(N(CH3)2)F3 + HF", "note": "Its own record has doubts.", "ωB97M-V": -61.7, "PW6B95-D3(BJ)": -58.9, "PBE0-D3(BJ)": -64.7, "r²SCAN-D4": -74.6}, {"member": "SiF4 + HN(CH3)2 → SiF3N(CH3)2 + HF", "ωB97M-V": 80.2, "PW6B95-D3(BJ)": 86.7, "PBE0-D3(BJ)": 75.3, "r²SCAN-D4": 73.5}, {"member": "TaF5 + HN(CH3)2 → Ta(N(CH3)2)F4 + HF", "note": "Its own record has doubts.", "ωB97M-V": 38.3, "PW6B95-D3(BJ)": 38.7, "PBE0-D3(BJ)": 40.7, "r²SCAN-D4": 40.5}, {"member": "TiF4 + HN(CH3)2 → Ti(N(CH3)2)F3 + HF", "ωB97M-V": 60.1, "PW6B95-D3(BJ)": 59.9, "PBE0-D3(BJ)": 53.5, "r²SCAN-D4": 52.0}, {"member": "WF6 + HN(CH3)2 → W(N(CH3)2)F5 + HF", "ωB97M-V": 83.3, "PW6B95-D3(BJ)": 82.2, "PBE0-D3(BJ)": 80.1, "r²SCAN-D4": 75.2}, {"member": "WOF4 + HN(CH3)2 → WO(N(CH3)2)F3 + HF", "ωB97M-V": 21.7, "PW6B95-D3(BJ)": 21.6, "PBE0-D3(BJ)": 20.4, "r²SCAN-D4": 20.8}, {"member": "ZrF4 + HN(CH3)2 → Zr(N(CH3)2)F3 + HF", "ωB97M-V": 75.4, "PW6B95-D3(BJ)": 75.1, "PBE0-D3(BJ)": 73.6, "r²SCAN-D4": 74.0}], "agreement": {"margin": 4.0, "all methods": {"on_each_member's_sign": {"agree": 16, "disagree": 0, "too_close_to_tell": 1}, "on_each_pair's_order": {"agree": 112, "disagree": 12, "too_close_to_tell": 12}}, "PW6B95-D3(BJ) against ωB97M-V": {"on_each_member's_sign": {"agree": 16, "disagree": 0, "too_close_to_tell": 1}, "on_each_pair's_order": {"agree": 129, "disagree": 0, "too_close_to_tell": 7}, "mean_difference": 3.66, "mean_absolute_difference_as_percent_of_the_mean_size": 7.4, "mean_absolute_difference_in_changes_between_members_as_percent_of_their_mean_size": 8.4}, "PBE0-D3(BJ) against ωB97M-V": {"on_each_member's_sign": {"agree": 16, "disagree": 0, "too_close_to_tell": 1}, "on_each_pair's_order": {"agree": 123, "disagree": 3, "too_close_to_tell": 10}, "mean_difference": 2.66, "mean_absolute_difference_as_percent_of_the_mean_size": 13.4, "mean_absolute_difference_in_changes_between_members_as_percent_of_their_mean_size": 14.9}, "r²SCAN-D4 against ωB97M-V": {"on_each_member's_sign": {"agree": 16, "disagree": 0, "too_close_to_tell": 1}, "on_each_pair's_order": {"agree": 113, "disagree": 10, "too_close_to_tell": 13}, "mean_difference": 6.56, "mean_absolute_difference_as_percent_of_the_mean_size": 28.2, "mean_absolute_difference_in_changes_between_members_as_percent_of_their_mean_size": 31.8}}}]}